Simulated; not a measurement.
{"material": "amorphous Si₅₉Sc₂₄Al₁₇ oxide", "family": "silicate, aluminate and oxynitride glasses", "design": {"Al": 17, "Mg": 0, "Sr": 0, "La": 0, "Y": 0, "Sc": 24, "Ta": 0, "Ti": 0, "nitrogen": 0}, "nominal_atomic_percent": {"Si": 21.11, "Sc": 8.59, "Al": 6.08, "O": 64.22}, "method": "One small cell of this glass, which a learned potential quenched from the melt. r²SCAN in the DFT code relaxed the atoms without spin, in a cell whose volume the potential had set, and HSE06 was run on the result. A gap lies between a cell's highest filled and lowest empty levels at Γ, so tail and defect states count. The formation energy is from the elements' crystals and O₂ and N₂ molecules, with no correction. The quench is many orders of magnitude faster than any real melt's, and the glass has no hydrogen or pores, so a deposited film may be denser or lighter. This composition may crystallise or unmix when it is really melted.", "check_against_measurements": "None of these values has been checked against measurements.", "atoms_in_the_cell": {"Al": 5, "O": 52, "Sc": 7, "Si": 17}, "shows_crystalline_order": false, "formation_energy_ev_per_atom": -3.109, "r2scan_gap_ev": 4.349, "hse06_gap_ev": 5.702, "relaxation": {"converged": true, "steps": 11, "energy_change_ev": -0.17, "largest_force_left_ev_per_angstrom": 0.02}, "structure_from_the_learned_potential": {"cubic_cell_side_angstrom": 10.401, "positions_angstrom": {"Al": [[6.269, 0.712, 8.15], [8.067, 8.902, 2.117], [3.565, 5.286, 1.443], [6.159, 5.249, 2.916], [2.676, 8.724, 5.413]], "O": [[4.24, 8.766, 4.521], [10.325, 1.815, 0.038], [6.073, 2.341, 8.653], [7.745, 5.647, 5.875], [5.88, 4.938, 9.072], [0.092, 6.278, 4.016], [3.897, 0.969, 2.51], [9.528, 9.158, 9.348], [10.053, 4.821, 1.889], [7.367, 5.197, 1.504], [8.981, 4.005, 10.091], [0.918, 0.926, 3.723], [9.322, 8.465, 5.184], [6.881, 1.343, 3.915], [4.118, 8.559, 9.529], [8.503, 0.282, 2.089], [4.761, 4.337, 2.335], [9.58, 8.283, 2.622], [7.449, 0.78, 6.775], [8.433, 2.777, 2.061], [3.718, 3.625, 8.165], [9.351, 2.193, 8.103], [6.553, 4.027, 4.121], [2.42, 7.474, 6.509], [5.227, 9.343, 1.347], [4.727, 0.018, 7.745], [2.185, 5.798, 8.455], [2.173, 5.737, 2.38], [6.636, 8.447, 5.76], [2.96, 4.363, 0.148], [6.864, 9.028, 3.405], [5.842, 3.914, 6.61], [1.015, 10.379, 1.347], [2.823, 8.427, 1.498], [7.601, 7.453, 8.61], [10.372, 6.531, 7.117], [1.038, 3.819, 3.792], [1.885, 4.964, 6.015], [5.788, 6.717, 3.704], [6.153, 1.516, 1.414], [1.439, 8.515, 4.06], [4.109, 0.72, 10.229], [1.061, 3.549, 8.876], [4.737, 6.661, 0.852], [7.059, 10.075, 9.289], [7.636, 8.143, 0.603], [3.457, 3.17, 4.711], [1.252, 2.417, 5.953], [2.019, 10.29, 5.83], [8.311, 3.105, 5.849], [9.704, 0.81, 5.78], [2.185, 10.22, 8.72]], "Sc": [[2.321, 9.881, 2.725], [7.769, 9.965, 5.085], [4.882, 2.651, 3.565], [0.616, 10.318, 9.816], [10.312, 1.419, 2.057], [8.555, 7.16, 6.705], [6.572, 6.327, 10.135]], "Si": [[10.046, 2.981, 9.347], [5.77, 8.167, 4.379], [8.693, 4.242, 1.288], [7.981, 8.8, 9.504], [5.365, 3.689, 8.172], [7.111, 4.208, 5.662], [2.513, 4.321, 9.025], [8.729, 1.812, 6.682], [0.939, 0.954, 5.361], [10.313, 7.894, 3.988], [1.981, 3.63, 5.144], [4.839, 0.53, 1.244], [1.551, 6.233, 7.01], [0.797, 5.225, 2.996], [7.43, 1.48, 2.42], [3.754, 10.078, 8.961], [4.179, 8.219, 0.714]]}}, "structure_relaxed_by_dft": {"cubic_cell_side_angstrom": 10.401, "positions_angstrom": {"Al": [[6.268, 0.671, 8.122], [7.996, 8.911, 2.106], [3.538, 5.329, 1.449], [6.141, 5.278, 2.932], [2.637, 8.754, 5.411]], "O": [[4.143, 8.797, 4.425], [10.375, 1.773, 0.02], [6.117, 2.305, 8.647], [7.722, 5.652, 5.929], [5.874, 4.89, 9.079], [0.077, 6.299, 4.035], [3.874, 0.981, 2.476], [9.523, 9.122, 9.298], [10.039, 4.822, 1.926], [7.362, 5.195, 1.505], [9.003, 3.981, 10.116], [0.913, 0.997, 3.7], [9.295, 8.398, 5.287], [6.833, 1.359, 3.878], [4.176, 8.565, 9.519], [8.436, 0.288, 2.028], [4.736, 4.377, 2.356], [9.49, 8.33, 2.705], [7.483, 0.753, 6.778], [8.43, 2.77, 2.057], [3.731, 3.541, 8.212], [9.364, 2.209, 8.106], [6.552, 4.061, 4.128], [2.438, 7.535, 6.55], [5.276, 9.395, 1.325], [4.705, 0.032, 7.703], [2.321, 5.789, 8.464], [2.14, 5.821, 2.356], [6.487, 8.553, 5.751], [2.964, 4.351, 0.179], [6.821, 9.054, 3.411], [5.826, 3.888, 6.612], [0.94, 10.283, 1.367], [2.868, 8.493, 1.481], [7.621, 7.38, 8.628], [0.074, 6.408, 7.158], [1.112, 3.885, 3.801], [2.055, 5.004, 5.994], [5.751, 6.753, 3.702], [6.113, 1.589, 1.391], [1.375, 8.55, 4.073], [4.097, 0.722, 10.194], [1.072, 3.578, 8.893], [4.742, 6.689, 0.856], [7.035, 10.003, 9.248], [7.619, 8.118, 0.596], [3.483, 3.104, 4.699], [1.266, 2.474, 5.952], [2.038, 10.35, 5.788], [8.296, 3.111, 5.87], [9.738, 0.831, 5.791], [2.181, 10.136, 8.72]], "Sc": [[2.316, 9.864, 2.743], [7.756, 9.89, 5.107], [4.869, 2.656, 3.527], [0.625, 10.243, 9.807], [10.298, 1.347, 2.027], [8.696, 7.036, 6.806], [6.55, 6.289, 10.097]], "Si": [[10.073, 2.962, 9.358], [5.683, 8.219, 4.351], [8.689, 4.24, 1.3], [7.979, 8.748, 9.497], [5.368, 3.631, 8.168], [7.1, 4.213, 5.674], [2.549, 4.3, 9.049], [8.737, 1.812, 6.682], [0.953, 1.015, 5.337], [10.265, 7.907, 4.035], [2.035, 3.657, 5.145], [4.825, 0.566, 1.211], [1.675, 6.218, 7.032], [0.799, 5.266, 3.008], [7.39, 1.5, 2.389], [3.762, 10.063, 8.934], [4.226, 8.262, 0.708]]}}, "run_times": ["a learned potential's quench at 7 K/ps in LAMMPS, 4 melts to a run, 4 runs (397 to 402 atoms): 3,266 to 3,349 s each on 4 vCPUs (Intel Xeon).", "a learned potential's quench of 6 small cells in LAMMPS (81 atoms): 194 s on 4 vCPUs (Intel Xeon).", "r²SCAN relaxation, 6 runs (81 atoms): 32 to 73 s each on 16 vCPUs (AMD EPYC, Intel Xeon).", "r²SCAN single point, 6 runs (81 atoms): 5 to 10 s each on 16 vCPUs (AMD EPYC).", "HSE06 single point, 6 runs (81 atoms): 13 to 34 s each on 16 vCPUs (AMD EPYC, Intel Xeon)."]}